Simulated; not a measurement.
{"series": "Adsorption of SiH4 on hexagonal La₂O₃(0001)", "what_changes": "how the surface is ended", "about": "These values are gathered from the members' own records, and the series may have further members that aren't given here. A pair of members is compared in the methods that have both. The methods disagree on it if two put it in opposite orders, each by more than any stated margin, and it's otherwise too close to tell if one is within that margin. Signs are counted likewise. A percentage is null where the mean size is within the margin. Agreement between methods doesn't show that they're right.", "quantities": [{"quantity": "adsorption energy, in eV", "methods_and_checks": ["Plane-wave PAW DFT, with one adsorbate in a periodic slab's cell. A learned potential proposed the poses, r²SCAN+rVV10 relaxed the best, and the other functionals took its lowest structure, which they relaxed again on metals and left as it was elsewhere, so another form may be lower in them. Each value is for the lowest structure found in which the adsorbate stays whole, counted from the clean slab and the free adsorbate, and is negative for binding. A member that reacted in every start, or in effect in its lowest structure, is missing. Reactions weren't searched for and no barrier was calculated, so a member with no remark on a lower product may be only metastable too. Members can also differ in their cell, as each one's coverage shows, and unlike surfaces in their slab's thickness and in how fully they're ended."], "members": [{"member": "bare hexagonal La₂O₃(0001)", "note": "0.8 per nm²; Si bonded to the surface's O at 1.81 Å; its class is unchecked against measurements", "r²SCAN+rVV10": -0.57, "rev-vdW-DF2": -0.35, "RPBE-D3": -0.16, "HSE06-D3": -0.8, "ωB97M-V": -0.56}, {"member": "fluorinated hexagonal La₂O₃(0001), with 15.0 F per nm²", "note": "0.8 per nm²; H partly bonded to the surface's La at 2.76 Å; counted from a metastable form of the clean slab; its class is unchecked against measurements", "r²SCAN+rVV10": -0.31, "rev-vdW-DF2": -0.24, "RPBE-D3": -0.23, "HSE06-D3": -0.39, "ωB97M-V": -0.33}, {"member": "hydroxylated hexagonal La₂O₃(0001), with 10.0 OH per nm²", "note": "0.8 per nm²; Si bonded to the surface's O at 1.94 Å; counted from a metastable form of the clean slab; its class is unchecked against measurements", "r²SCAN+rVV10": -0.39, "rev-vdW-DF2": -0.25, "RPBE-D3": -0.23, "HSE06-D3": -0.56, "ωB97M-V": -0.38}], "agreement": {"margin": 0.05, "all methods": {"on_each_member's_sign": {"agree": 3, "disagree": 0}, "on_each_pair's_order": {"agree": 0, "disagree": 2, "too_close_to_tell": 1}}, "rev-vdW-DF2 against r²SCAN+rVV10": {"on_each_member's_sign": {"agree": 3, "disagree": 0}, "on_each_pair's_order": {"agree": 2, "disagree": 0, "too_close_to_tell": 1}, "mean_difference": 0.143, "mean_absolute_difference_as_percent_of_the_mean_size": 33.9, "mean_absolute_difference_in_changes_between_members_as_percent_of_their_mean_size": 57.7}, "RPBE-D3 against r²SCAN+rVV10": {"on_each_member's_sign": {"agree": 3, "disagree": 0}, "on_each_pair's_order": {"agree": 0, "disagree": 2, "too_close_to_tell": 1}, "mean_difference": 0.217, "mean_absolute_difference_as_percent_of_the_mean_size": 51.2, "mean_absolute_difference_in_changes_between_members_as_percent_of_their_mean_size": 126.9}, "HSE06-D3 against r²SCAN+rVV10": {"on_each_member's_sign": {"agree": 3, "disagree": 0}, "on_each_pair's_order": {"agree": 3, "disagree": 0}, "mean_difference": -0.16, "mean_absolute_difference_as_percent_of_the_mean_size": 37.8, "mean_absolute_difference_in_changes_between_members_as_percent_of_their_mean_size": 57.7}, "ωB97M-V against r²SCAN+rVV10": {"on_each_member's_sign": {"agree": 3, "disagree": 0}, "on_each_pair's_order": {"agree": 2, "disagree": 0, "too_close_to_tell": 1}, "mean_difference": 0.0, "mean_absolute_difference_as_percent_of_the_mean_size": 3.1, "mean_absolute_difference_in_changes_between_members_as_percent_of_their_mean_size": 11.5}}}]}